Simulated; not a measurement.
{"step": "CH3I* → CH3* + I*", "face": "Ir(111)", "method": "r²SCAN+rVV10 single points in two plane-wave PAW programs, our DFT code and VASP 6.6.1 (at 600 eV, mostly on its GW or hard potentials, with real-space projectors and from a rough start in RPBE), on a saddle and the minima on its two sides, as rev-vdW-DF2 made them from a learned potential's path. They share the slab of 96 atoms, the k-mesh and the smearing. Both values are without spin, so that they can be compared. rev-vdW-DF2 found no moment at the saddle, though r²SCAN may have a lower, magnetic state. The minima needn't be the lowest states of the reactants and products, and a star marks what is adsorbed. This tests the programs, and says nothing of the functional's own error.", "bonded": {"before": "I to 3 Ir", "top": "I to 3 Ir", "after": "C to 1 Ir; I to 3 Ir"}, "top_above_the_minimum_before_it_eV": {"our DFT code": 0.485, "VASP": 0.488, "difference": "0.003 eV, 0.6% of their mean size"}, "top_above_the_minimum_after_it_eV": {"our DFT code": 1.994, "VASP": 1.99, "difference": "0.004 eV, 0.2% of their mean size"}, "run_times": ["r²SCAN+rVV10 single point on a slab in our DFT code, with a search for lower electronic states, 3 runs (101 atoms): 313 to 409 s each on 16 vCPUs (AMD EPYC)."]}